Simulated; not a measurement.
{"film": "amorphous In–Zn oxide (In:Zn = 1:3)", "defect": "one F in place of an O", "series": "F atoms in place of O in amorphous In–Zn oxide (In:Zn = 1:3), from site to site", "method": "Plane-wave PAW DFT in our DFT code, at the one k-point (¼, ¼, ¼) and at the film's own fixed lattice. r²SCAN found the structures, with the middle of a smooth cutoff at 330 eV in the searches and then at 540 eV. HSE06, DD-PBE0 and HISS are single points at those structures, at 510 eV. DD-PBE0 has 1/ε∞ = 0.252 of exact exchange, by the film's calculated ε∞, and HISS is a double range-separated hybrid. An even number of electrons was relaxed without spin, and then tested for a lower magnetic state in r²SCAN, but not in the hybrids. \"HSE06, relaxed\" is no single point, but has each structure converged again in HSE06. At each charge DFT relaxed starting structures about the site. Where a first round of those gave a form of the wanted sort, with an even number of electrons, a learned potential proposed more. The lowest form of that sort was taken, which needn't be the lowest in the cell. Where hops were searched, it then settled, step by step, into any lower minimum that it reaches with its charge kept, either over less than 0.2 eV or, if that minimum is no hop away, by a way no higher than its lowest hop. The film wasn't annealed about it. At +1 it's the ion F⁻ at the chosen O's site, or within 2.5 Å of it. At −1, r²SCAN searched for a form that traps two further electrons on metals, of which one lies within 4.2 Å of that site or of the ion. Where there is none, or the level (+1/−1) lies over the conduction edge, it's a shallow donor as far as this search shows, and any such trap is at most metastable. Its starts had the ion at or beside its site, so that form and level are for an ion that has had no time to diffuse away. Parting into a neutral vacancy and a distant ion is often lower, and is estimated apart, where both were calculated. That adds the vacancy's formation energy to that of the added ion that is its cell's lowest in r²SCAN, with no interaction or barrier. Charge 0 wasn't searched, since all three traps of one electron that we tested gave it to the band in a larger cell. A hop moves the defect by over 1.5 Å, or changes which anions are bonded to each other. It keeps its charge all the way, and in r²SCAN has a barrier back of at least 0.15 eV. Ways on which the charge leaves for a band weren't aimed at, and don't count. A move of under 2.5 Å counts only if the ion both loses a metal and gains one. Changing places with an O was hardly searched. A hop may only cross the void that it's in, and leaving that can take several times as much, so the lowest doesn't show how mobile it is. Its hops were aimed at places between the film's atoms. Most leave its own site vacant, though an O may move in. Those by way of a second vacancy, which may be far lower, weren't searched. A hop's barrier is r²SCAN's highest saddle over the start, with no zero-point energy or correction for images. Where it has several, those within 0.1 eV of that one were tested too, and some lower ones, as where its prefactor is large. Its rate adds the waiting time over any of them that lengthens the wait by a quarter or more in some method. An untested one may still be the slowest. A rate is along that one way, and counts no time in any minimum but the start. A hop's end may fall further. A single hop may be undone, so these aren't the activation energies of diffusion. Climbing-image nudged elastic bands (NEBs) ran towards the likeliest neighbouring minima. A saddle was sought at each hump, and any that converged was relaxed down both sides, until saddles, or NEBs with no hump, joined the two ends, or a few rounds had run. The lowest hops found are given, with each sort of end in turn. Rates are from harmonic transition-state theory with quantum modes and no thermal expansion, times Skodje and Truhlar's tunnelling factor for a parabolic barrier. A prefactor is one saddle's rate divided by exp(−barrier/kT), so it includes the zero-point energy, which the barrier leaves out. Every method's rate has r²SCAN's prefactor, in which any other mode within 15 cm⁻¹ of zero counts as 15. The modes are the whole cell's, at the lower cutoff. Structures and charges are r²SCAN's. A way that was still unjoined after a few rounds of NEBs was dropped, unless those put it under every joined hop, in which case more were run. In, Ga and Zn count as bonded to O, F or N within 2.65, 2.35 and 2.5 Å, and to Cl within 0.35 more. Two anions are bonded within 2.1 Å, or 2.3 with Cl. A metal's count of O leaves out an added O₂. Its bond to O is broken or made if it passes that length by 0.15 Å on both sides.", "film's_making": "The film is modelled by 7 cubic, periodic and stoichiometric cells of 153 atoms, with no surface and no hydrogen of their own. A learned potential cooled each from a melt, at 30 K/ps from 1,900 to 700 K, at no pressure. Most compositions were cooled more slowly, but those like this one then tend to crystallise. 3 more of this film's cells were dropped for beginning to crystallise. r²SCAN relaxed the cells to zero pressure, though a cube keeps a shear stress of about 1 GPa, and aged them: it put a vacancy (neutral, and +2) or a proton at each O, or a hydride beside each metal atom, relaxed, undid that and relaxed again, and kept any form that was over 0.04 eV lower with no O–O or metal–metal bond. A wider search can still find lower ones. A sputtered or ALD film isn't made so, and its structure may differ.", "known_errors": "At 14 sites of seven such defects in two compositions, r²SCAN's search was repeated with about twice the starts and paths. Two, of F and Cl in an O's place, found lower starts and hadn't ended. Of the others' 14 lowest barriers, eight stayed within 0.05 eV, and six fell, by 3 to 23%, so a lower hop is often missed. Converged again in cells four times as large, in r²SCAN at the lower cutoff, 13 barriers moved by 0.06 eV (root mean square; 4% of their mean), and one of them by about 20%. Another, which moves 26 atoms, didn't converge there. At the same structures, 94 r²SCAN barriers, none of them O₂'s, differed in VASP by 0.05 eV (root mean square; 4% of their mean), and the oxide ion's by 9%. Against the RPA at the same structures, 131 barriers of F, Cl, N₂ and the oxide ion differed by 8% in r²SCAN, 4% in HSE06, 5% in DD-PBE0 and 14% in HISS (root mean squares, over their mean of 1.3 eV). These defects' prefactors weren't tested, and nor was the harmonic approximation.", "lab_check": "We know of no measured barrier or rate that is surely this defect's, so these values are unchecked.", "cell": {"atoms": "In18 Zn54 O81", "side_Å": 12.4, "film's_density_g/cm³": 6.03}, "site": "cell 5, site 72 (Zn4), an O that was chosen at random, apart from its cell's others", "charges": [{"charge": "+1", "start": {"it_is": "a fluoride ion", "its_anions": [{"atom": "F", "its_metals_(and_how_many_O_each_has)": "Zn at 2.08 Å (3 O), Zn at 2.18 Å (4 O), Zn at 2.20 Å (4 O), Zn at 2.36 Å (3 O)", "Bader_charge_e": -0.8}]}, "search": "18 relaxations at neighbouring places, 12 NEBs and 11 saddles, some of which may be the same", "hops": [{"hop": "F moves to another place", "its_move_Å": 4.69, "its_metals": {"kept": "none", "lost": "Zn4", "gained": "InZn2"}, "from_its_site_at_the_start_and_the_end_Å": [0.1, 4.6], "an_O_ends_within_1_Å_of_where_it_was": false, "saddles_on_the_way": 1, "film's_change": {"furthest_move": "F by 4.69 Å", "move_over_0.5_Å": "1 F and 2 Zn", "bonds_broken": "1 Zn–O", "bonds_made": "1 Zn–O"}, "saddle": {"its_unstable_mode_moves_most": "F", "its_anions": [{"atom": "F", "its_metals_(and_how_many_O_each_has)": "Zn at 2.01 Å (3 O), Zn at 2.03 Å (4 O), In at 2.58 Å (4 O)", "Bader_charge_e": -0.8}], "atoms_within_3.5_Å_of_the_moving_F_xyz": "F 0.00 0.00 0.00; Zn -0.89 1.64 0.75; Zn 0.78 -1.62 -0.94; O 1.07 2.12 0.69; O -1.25 -1.91 -1.10; In 1.60 1.62 -1.21; Zn -2.41 -0.34 -1.35; O 2.32 -0.26 -1.54; O -2.21 1.56 -0.70; O 2.21 -2.12 0.42; Zn -1.20 -2.86 0.58; Zn 2.07 1.22 2.04; O -0.29 -2.34 2.25; O 1.62 -0.40 3.03; Zn 3.45 -0.54 0.11", "imaginary_wavenumber_cm⁻¹": 82}, "end": {"it_is": "a fluoride ion", "its_anions": [{"atom": "F", "its_metals_(and_how_many_O_each_has)": "Zn at 2.15 Å (4 O), In at 2.18 Å (4 O), Zn at 2.33 Å (4 O)", "Bader_charge_e": -0.8}]}, "end_over_the_start_eV": {"r²SCAN": 1.28, "HSE06": 1.41, "DD-PBE0": 1.4, "HISS": 1.47, "HSE06, relaxed": 1.41}, "barrier_eV": {"r²SCAN": 2.1, "HSE06": 2.19, "DD-PBE0": 2.18, "HISS": 2.12, "HSE06, relaxed": 2.19}, "barrier's_range_across_methods": {"eV": 0.09, "percent_of_their_mean": 4}, "zero-point_change_eV": 0.07, "rates": {"100 °C": {"prefactor_THz": 0.087, "log10_of_the_rate_per_second": {"r²SCAN": -17.4, "HSE06": -18.7, "DD-PBE0": -18.5, "HISS": -17.7, "HSE06, relaxed": -18.7}, "range_in_decades": 1.3}, "250 °C": {"prefactor_THz": 0.12, "log10_of_the_rate_per_second": {"r²SCAN": -9.1, "HSE06": -10.0, "DD-PBE0": -9.9, "HISS": -9.3, "HSE06, relaxed": -10.0}, "range_in_decades": 0.9}, "400 °C": {"prefactor_THz": 0.14, "log10_of_the_rate_per_second": {"r²SCAN": -4.6, "HSE06": -5.3, "DD-PBE0": -5.2, "HISS": -4.7, "HSE06, relaxed": -5.3}, "range_in_decades": 0.7}}}], "barriers_of_the_other_hops_that_were_found,_in_r²SCAN_at_the_lower_cutoff_eV": [2.16, 3.24]}], "note_on_the_runs": "A run of rough relaxations has up to four, with the time of all and the steps of the longest.", "run_times": ["rough r²SCAN relaxations of a search, in our DFT code, 5 runs (153 atoms): 579 to 1,464 s each on 4 vCPUs (AMD EPYC, Intel Xeon).", "rough r²SCAN bands, with their saddles and descents, in our DFT code, 12 runs (153 atoms): 182 to 4,440 s each on 4 vCPUs (AMD EPYC, Intel Xeon).", "r²SCAN saddle search and single point, in our DFT code (153 atoms): 224 s on 8 vCPUs (AMD EPYC).", "single points in HSE06, DD-PBE0, HISS, with the search for lower states, in our DFT code, 2 runs (153 atoms): 41 to 45 s each on one H100.", "HSE06 saddle search and single point, in our DFT code (153 atoms): 34 s on one H100.", "r²SCAN relaxation and single point, in our DFT code (153 atoms): 195 s on 8 vCPUs (AMD EPYC).", "HSE06 relaxation and single point, in our DFT code (153 atoms): 22 s on one H100.", "the whole cell's rough r²SCAN force constants, by finite differences, in our DFT code, 2 runs (153 atoms): 154 to 163 s each on one H100."]}